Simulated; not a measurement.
{"material": "P-3m1 BaMg₂P₂(10-11) on P-4m2 AlInAs₂(100) [zincblende (110)]", "family": "junctions of semiconductors and insulators", "design": {"substrate": "AlInAs2", "film": "BaMg2P2", "fit": 1}, "method": "One abrupt interface between two stoichiometric slabs in vacuum, at 0 K, with the film strained to the substrate. Indices are on the axes of each space group's standard setting. Each crystal was relaxed beforehand in r²SCAN+rVV10 in VASP. The learned potential PET-MAD ranked its faces and endings, and with D3 chose the arrangement, and but for magnetic metals and some other magnets set the film's thinning and inner displacements and each slab's far face, which DFT holds as they are. r²SCAN+rVV10 in our DFT code (PAW, 480 eV, dipole correction) relaxed up to 6 Å on each side of the interface, and the same atoms of each slab alone, for up to three pairs of endings. The values are those of the pair with the highest work of separation less the cost of its two cuts, which is the potential's less what the bare slabs gain in DFT. Band edges are those of the unstrained bulk crystals in HSE06, plus any spin–orbit shift from r²SCAN in VASP, lined up by the atoms' potentials in each slab's middle, and followed to the interface along any field there.", "check_against_measurements": {"summary": "The valence offsets were compared with published measurements on 103 pairs, whatever face was measured, and the conduction offsets on 40, many of them derived from measured gaps. They were 0.91 and 0.93 eV off (root mean square). Half of the valence offsets were within 0.38 eV, but 19 missed by over 1 eV, and the worst by 3.9 eV. Sorted afterwards, those with a face that is said to be made neutral by a partly filled plane, or with a warning of a field, did no better than predicting no change, and those with a gap of over 6 eV were about 1.2 eV off. The work and the dipole are unchecked. About a fifth of the library was added after this comparison: most of its magnets, ordered alloys and semimetals, every crystal of over 24 atoms, and those with Pr, Nd or a noble gas.", "properties": {"valence offset": {"bar": "missed, with a mean error in a change of 0.92 eV, against a bar of 0.35 and 1.76 for predicting no change", "least_change_taken_as_resolved": "0.95 eV"}, "conduction offset": {"bar": "missed, with a mean error in a change of 0.70 eV, against a bar of 0.35 and 1.42 for predicting no change", "least_change_taken_as_resolved": "0.95 eV"}}}, "warnings": ["Under this face, AlInAs₂'s ordered cell has planes with unlike shares of In and Al, where a random alloy's are alike. So its bare levels and the values belong to this ordering and ending, and needn't be the alloy's.", "AlInAs₂ is a small ordered cell, which stands for a crystal whose mixed atoms are usually disordered. Its gap and band edges may differ from a random one's by a few tenths of an eV.", "Nothing tests how far the two crystals would react in time, or whether this interface could be grown. Other faces, endings or oxygen contents can give very different values."], "substrate": {"formula": "AlInAs2", "space_group": "P-4m2", "lattice_lengths_A": [4.14, 4.14, 5.898], "face": "(100)", "cells_in_the_ending": 1, "outer_planes_before_relaxing": "AlAs, InAs at 2.1 Å", "on_the_relaxed_bare_face": "each element's outermost atom lies at a depth of 0.0 Å for As, 0.8 Å for Al and 2.2 Å for In", "hse06_gap_eV": 1.4, "r2scan_rvv10_gap_without_spin_orbit_coupling_eV": 1.22, "spin_orbit_coupling_included": true, "bare_ionisation_energy_eV": 5.45, "bare_electron_affinity_eV": 4.05}, "film": {"formula": "BaMg2P2", "space_group": "P-3m1", "lattice_lengths_A": [4.35, 4.35, 7.578], "face": "(10-11)", "cells_in_the_ending": 1, "outer_planes_before_relaxing": "Mg, BaP at 0.9 Å, P at 1.2 Å, Mg at 2.0 Å", "on_the_relaxed_bare_face": "each element's outermost atom lies at a depth of 0.0 Å for Mg, 0.4 Å for P and 0.6 Å for Ba", "note": "The lattice lengths are the unstrained crystal's, and the bare levels the strained film's.", "hse06_gap_eV": 1.76, "r2scan_rvv10_gap_without_spin_orbit_coupling_eV": 1.44, "spin_orbit_coupling_included": true, "bare_ionisation_energy_eV": 4.0, "bare_electron_affinity_eV": 2.24}, "fit": "2 cells of BaMg₂P₂(10-11) on 3 of AlInAs₂(100), with [1-210] along [010], in 73.3 Å² and 142 atoms; the film is strained by +4.5% and −4.8% in the plane and +0.3% along its normal", "values": {"valence_offset_eV": -0.35, "conduction_offset_eV": 0.01, "work_of_separation_J_per_m2": 0.57, "shortest_distance_across_A": 2.49, "interface_dipole_eV": -1.8, "alignment": "between types I and II, as the two conduction edges are nearly level"}, "standard_errors": {"valence_offset_eV": 0.09, "conduction_offset_eV": 0.09, "interface_dipole_eV": 0.15, "shortest_distance_across_A": 0.12}, "definitions": {"valence_offset_eV": "The film's valence edge less the substrate's.", "conduction_offset_eV": "The film's conduction edge less the substrate's.", "work_of_separation_J_per_m2": "The energy to part the interface into two relaxed slabs, with the film still strained.", "shortest_distance_across_A": "The shortest distance between an atom of the substrate and one of the film.", "interface_dipole_eV": "How far joining raises the film's levels against the substrate's, from where a common vacuum level puts them.", "standard_errors": "Rough allowances for tied endings, a field in a slab, charge in r²SCAN's bands or a semimetal's gap on the k-mesh. They aren't statistical, and leave out the method's own error."}, "search": ["the learned potential PET-MAD, with D3's dispersion, relaxed 32 placings of 2 pairs of endings, and has a work of separation of 0.59 J/m² for this one", "AlInAs₂ ends, before relaxing and in one cell of its face, in AlAs, InAs at 2.1 Å", "BaMg₂P₂ ends, before relaxing and in one cell of its face, in Mg, BaP at 0.9 Å, P at 1.2 Å, Mg at 2.0 Å", "AlInAs₂'s indices are on its ordered cell's axes, and its (100) is the (110) face of its parent zincblende"], "other_endings": ["in the same DFT with AlInAs₂ ending in InAs, AlAs at 2.1 Å, which ranks 0.00 J/m² behind: valence offset −0.17 eV, conduction offset +0.19 eV, dipole −1.50 eV and work of separation 0.57 J/m², with a bare ionisation energy of 5.33 eV for AlInAs₂ and P–In nearest across (its joined cell's furthest atom, of In, moved 0.77 Å)", "another pair of endings ties with the first, in this ranking or in the potential's alone, so its values could have come first"], "bonding": "shortest distance across 2.49 Å (P–Al, the film's atom first); contacts within 1.17 times their covalent radii and 0.7 Å of both atoms' shortest: P–Al 2.7 per nm² at 2.49–2.54 Å, Mg–As 2.7 per nm² at 2.88–3.03 Å, Mg–Al 1.4 per nm² at 2.99 Å, Ba–As 4.1 per nm² at 3.13–3.69 Å, Ba–Al 1.4 per nm² at 3.68 Å", "structure": {"cell_A": [[4.14, 0.0, 0.0], [0.0, 17.695, 0.0], [0.0, 0.0, 60.48]], "symbols": "In As Al As In As Al As In As Al As In As Al As In As Al As In As Al As In As Al As In As Al As In As Al As In As Al As In As Al As In As Al As In As Al As In As Al As In As Al As In As Al As In As Al As In As Al As Mg P Ba P Mg Mg P Ba P Mg Mg P Ba P Mg Mg P Ba P Mg Mg P Ba P Mg Mg P Ba P Mg Mg P Ba P Mg Mg P Ba P Mg Mg P Ba P Mg Mg P Ba P Mg Mg P Ba P Mg Mg P Ba P Mg Mg P Ba P Mg Mg P Ba P Mg", "substrate_atoms": 72, "positions_from_the_learned_potential_A": [[4.14, 17.25, 7.49], [2.07, 4.08, 6.84], [2.07, 2.95, 9.02], [0.0, 1.6, 9.08], [0.0, 17.68, 11.18], [2.07, 4.27, 11.14], [2.07, 2.95, 13.22], [0.0, 1.6, 13.22], [0.0, 0.0, 15.29], [2.07, 4.3, 15.29], [2.07, 2.95, 17.36], [0.0, 1.6, 17.36], [0.0, 0.0, 19.43], [2.07, 4.3, 19.43], [2.07, 2.95, 21.5], [0.0, 1.6, 21.5], [0.0, 0.0, 23.57], [2.07, 4.3, 23.57], [2.06, 2.98, 25.66], [4.13, 1.67, 25.56], [0.0, 0.2, 27.69], [2.08, 4.24, 27.79], [2.06, 2.96, 29.99], [0.0, 1.57, 29.86], [4.14, 5.46, 7.49], [2.07, 9.97, 6.84], [2.07, 8.85, 9.02], [0.0, 7.5, 9.08], [0.0, 5.88, 11.18], [2.07, 10.16, 11.14], [2.07, 8.85, 13.22], [0.0, 7.5, 13.22], [0.0, 5.9, 15.29], [2.07, 10.2, 15.29], [2.07, 8.85, 17.36], [0.0, 7.5, 17.36], [0.0, 5.9, 19.43], [2.07, 10.2, 19.43], [2.07, 8.85, 21.5], [0.0, 7.5, 21.5], [0.0, 5.9, 23.57], [2.07, 10.2, 23.57], [2.07, 8.87, 25.71], [4.14, 7.52, 25.62], [0.0, 5.81, 27.58], [2.06, 10.08, 27.94], [2.02, 8.4, 29.92], [4.09, 7.15, 29.76], [4.14, 11.36, 7.49], [2.07, 15.87, 6.84], [2.07, 14.74, 9.02], [0.0, 13.4, 9.08], [0.0, 11.78, 11.18], [2.07, 16.06, 11.14], [2.07, 14.75, 13.22], [0.0, 13.4, 13.22], [0.0, 11.8, 15.29], [2.07, 16.09, 15.29], [2.07, 14.75, 17.36], [0.0, 13.4, 17.36], [0.0, 11.8, 19.43], [2.07, 16.09, 19.43], [2.07, 14.75, 21.5], [0.0, 13.4, 21.5], [0.0, 11.8, 23.57], [2.07, 16.09, 23.57], [2.07, 14.7, 25.58], [4.14, 13.33, 25.71], [4.13, 11.69, 27.83], [2.07, 16.31, 27.45], [2.06, 14.49, 28.95], [4.13, 13.51, 29.83], [4.04, 9.05, 53.64], [1.98, 10.36, 53.18], [4.05, 12.96, 53.05], [4.04, 6.64, 52.77], [1.97, 7.87, 51.89], [1.97, 10.81, 50.62], [4.04, 12.14, 49.83], [4.04, 5.86, 49.59], [1.97, 8.44, 49.37], [4.04, 9.76, 48.6], [4.04, 12.62, 47.23], [1.97, 13.92, 46.41], [1.97, 7.64, 46.22], [4.04, 10.21, 46.04], [1.97, 11.51, 45.22], [1.97, 14.37, 43.84], [1.97, 6.82, 43.03], [4.04, 9.4, 42.84], [1.97, 11.96, 42.65], [4.04, 13.26, 41.84], [1.97, 7.27, 40.46], [4.04, 8.58, 39.64], [1.97, 11.15, 39.45], [4.04, 13.72, 39.27], [4.04, 6.17, 38.45], [4.04, 9.03, 37.08], [1.98, 10.28, 36.35], [4.04, 12.96, 36.18], [4.05, 6.64, 35.78], [1.98, 7.98, 35.07], [1.98, 10.96, 33.92], [4.05, 12.17, 33.19], [4.05, 5.79, 32.57], [2.0, 8.69, 32.4], [4.07, 10.03, 31.98], [1.97, 0.21, 53.64], [4.05, 1.51, 53.18], [1.98, 4.12, 53.05], [1.97, 15.49, 52.77], [4.04, 16.72, 51.89], [4.04, 1.96, 50.62], [1.97, 3.29, 49.83], [1.97, 14.71, 49.59], [4.04, 17.29, 49.37], [1.97, 0.91, 48.6], [1.97, 3.77, 47.23], [4.04, 5.07, 46.41], [4.04, 16.49, 46.22], [1.97, 1.36, 46.04], [4.04, 2.66, 45.22], [4.04, 5.52, 43.84], [4.04, 15.67, 43.03], [1.97, 0.55, 42.84], [4.04, 3.12, 42.65], [1.97, 4.42, 41.84], [4.04, 16.12, 40.46], [1.97, 17.42, 39.64], [4.04, 2.3, 39.45], [1.97, 4.87, 39.27], [1.97, 15.02, 38.45], [1.97, 0.18, 37.08], [4.04, 1.54, 36.19], [1.98, 4.04, 36.0], [1.97, 15.47, 35.94], [4.04, 16.72, 35.11], [4.04, 1.85, 33.52], [1.99, 3.24, 32.52], [1.97, 14.56, 32.63], [4.01, 17.09, 32.64], [1.94, 0.5, 31.67]], "relaxed_positions_A": [[4.14, 17.25, 7.49], [2.07, 4.08, 6.84], [2.07, 2.95, 9.02], [0.0, 1.6, 9.08], [0.0, 17.68, 11.18], [2.07, 4.27, 11.14], [2.07, 2.95, 13.22], [0.0, 1.6, 13.22], [0.0, 0.0, 15.29], [2.07, 4.3, 15.29], [2.07, 2.95, 17.36], [0.0, 1.6, 17.36], [0.0, 0.0, 19.43], [2.07, 4.3, 19.43], [2.07, 2.95, 21.5], [0.0, 1.6, 21.5], [0.0, 0.0, 23.57], [2.07, 4.3, 23.57], [2.07, 2.98, 25.67], [4.14, 1.66, 25.57], [-0.0, 0.2, 27.7], [2.07, 4.23, 27.79], [2.05, 2.96, 30.01], [-0.01, 1.58, 29.87], [4.14, 5.46, 7.49], [2.07, 9.97, 6.84], [2.07, 8.85, 9.02], [0.0, 7.5, 9.08], [0.0, 5.88, 11.18], [2.07, 10.16, 11.14], [2.07, 8.85, 13.22], [0.0, 7.5, 13.22], [0.0, 5.9, 15.29], [2.07, 10.2, 15.29], [2.07, 8.85, 17.36], [0.0, 7.5, 17.36], [0.0, 5.9, 19.43], [2.07, 10.2, 19.43], [2.07, 8.85, 21.5], [0.0, 7.5, 21.5], [0.0, 5.9, 23.57], [2.07, 10.2, 23.57], [2.07, 8.87, 25.71], [4.14, 7.52, 25.62], [-0.01, 5.8, 27.58], [2.06, 10.08, 27.96], [2.03, 8.39, 29.95], [4.1, 7.16, 29.75], [4.14, 11.36, 7.49], [2.07, 15.87, 6.84], [2.07, 14.74, 9.02], [0.0, 13.4, 9.08], [0.0, 11.78, 11.18], [2.07, 16.06, 11.14], [2.07, 14.75, 13.22], [0.0, 13.4, 13.22], [0.0, 11.8, 15.29], [2.07, 16.09, 15.29], [2.07, 14.75, 17.36], [0.0, 13.4, 17.36], [0.0, 11.8, 19.43], [2.07, 16.09, 19.43], [2.07, 14.75, 21.5], [0.0, 13.4, 21.5], [0.0, 11.8, 23.57], [2.07, 16.09, 23.57], [2.07, 14.71, 25.58], [4.14, 13.32, 25.71], [4.13, 11.7, 27.84], [2.07, 16.31, 27.46], [2.07, 14.49, 28.96], [4.14, 13.5, 29.84], [4.05, 9.03, 53.67], [1.98, 10.33, 53.21], [4.05, 12.94, 53.08], [4.05, 6.61, 52.8], [1.98, 7.84, 51.91], [1.98, 10.78, 50.65], [4.05, 12.11, 49.86], [4.05, 5.84, 49.62], [1.98, 8.41, 49.4], [4.05, 9.73, 48.63], [4.05, 12.59, 47.26], [1.98, 13.89, 46.44], [1.98, 7.62, 46.25], [4.05, 10.18, 46.06], [1.98, 11.48, 45.25], [1.98, 14.34, 43.87], [1.98, 6.8, 43.05], [4.05, 9.37, 42.86], [1.98, 11.94, 42.68], [4.05, 13.24, 41.86], [1.98, 7.25, 40.49], [4.05, 8.55, 39.67], [1.98, 11.12, 39.48], [4.05, 13.69, 39.3], [4.05, 6.14, 38.48], [4.05, 9.0, 37.1], [1.98, 10.27, 36.38], [4.05, 12.96, 36.19], [4.05, 6.62, 35.8], [1.98, 7.98, 35.08], [1.98, 10.94, 33.94], [4.05, 12.16, 33.21], [4.06, 5.81, 32.57], [2.0, 8.68, 32.42], [4.06, 10.03, 31.98], [1.98, 0.18, 53.67], [4.05, 1.48, 53.21], [1.98, 4.09, 53.08], [1.98, 15.46, 52.8], [4.05, 16.69, 51.91], [4.05, 1.94, 50.65], [1.98, 3.27, 49.86], [1.98, 14.68, 49.62], [4.05, 17.26, 49.4], [1.98, 0.88, 48.63], [1.98, 3.74, 47.26], [4.05, 5.04, 46.44], [4.05, 16.46, 46.25], [1.98, 1.34, 46.06], [4.05, 2.64, 45.25], [4.05, 5.49, 43.87], [4.05, 15.64, 43.05], [1.98, 0.52, 42.86], [4.05, 3.09, 42.68], [1.98, 4.39, 41.86], [4.05, 16.09, 40.49], [1.98, 17.4, 39.67], [4.05, 2.27, 39.48], [1.98, 4.84, 39.3], [1.98, 14.99, 38.48], [1.98, 0.15, 37.1], [4.05, 1.52, 36.21], [1.98, 4.03, 36.01], [1.97, 15.46, 35.97], [4.04, 16.71, 35.13], [4.05, 1.85, 33.52], [2.0, 3.24, 32.53], [1.98, 14.55, 32.64], [4.03, 17.08, 32.65], [1.95, 0.48, 31.67]], "largest_force_eV_per_A": 0.018}, "notes_on_the_results": {"warnings": ["In the slab of BaMg₂P₂, the elements' potentials have shifted from the bulk's by amounts that differ by 0.25 eV, and their mean places its edges."]}, "run_times": ["structure search with the learned potential PET-MAD and D3 (142 atoms): 439 s on 16 vCPUs (AMD EPYC).", "r²SCAN+rVV10 potentials and edges of a bulk crystal in our DFT code, 2 runs (4 to 5 atoms): 4 s each on 16 vCPUs (AMD EPYC).", "HSE06 band edges of a bulk crystal in our DFT code, 2 runs (4 to 5 atoms): 7 to 8 s each on 16 vCPUs (AMD EPYC).", "r²SCAN+rVV10 relaxation of a slab in our DFT code, 5 runs (70 to 142 atoms): 80 to 428 s each on 16 vCPUs (AMD EPYC, Intel Xeon).", "r²SCAN+rVV10 single point of a slab in our DFT code, 5 runs (70 to 142 atoms): 60 to 229 s each on 16 vCPUs (AMD EPYC)."]}